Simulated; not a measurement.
{"title": "Ordered monolayers of R–PO(OH)₂ (R = dodecyl) on bare monoclinic HfO₂(-111)", "method": "Plane-wave PAW DFT in VASP 6.6.1, at 0 K with no vibrations. rev-vdW-DF2 relaxed the structures, and r²SCAN+rVV10, optB88-vdW and BEEF-vdW are single points on those. The three vdW-DFs use VASP's recommended PAW datasets at 500 eV, and r²SCAN+rVV10 harder ones at 600 eV. The single points have real-space projectors, a dipole correction and on a metal a finer mesh of k-points than the relaxations. Smearing is Gaussian, of 0.15 eV on a metal and otherwise 0.03, and energies are extrapolated to none. At each density, rigid molecules with extended chains were packed from random starts, the learned potential PET-MAD-S with D3 relaxed and varied the best of those, and DFT relaxed the lowest few. The free molecule is the lowest of up to four conformers, with its chain extended. A second search on the potential began from the lowest arrangements of the heads and their protons that it had found with ethyl tails.", "known_errors": "This kind of calculation missed our marks against measured monolayers, each of which was compared at its measured density, or else at the one with the lowest energy per molecule. For 33 layers the change of work function was off by 0.5 to 0.6 eV (69 to 87%, by the functional), mostly too negative, which is about as poor as guessing one value. Only 8 of those were measured from a clean face, and there rev-vdW-DF2 was off by 0.4 eV (56%). The tilts of 22 were off by 23° (109%), mostly too large. The thicknesses of 13 were off by 18%, and the densities of 18 by 19%, both mostly too small. The energies are unchecked. A second, harder search of 55 random layers found a packing over 0.1 eV lower for 3 of them, by up to 0.3 eV (16%). It moved their changes of work function, which depend strongly on the packing, by about 0.14 eV (12%) on average, and by up to 1.6 eV. Finer k-points moved 16 layers' energies by at most 0.02 eV (0.3% on average). The layer is a perfect crystal with at most three molecules in its cell, on a flat face. So small a cell can space the heads unevenly, which overstates a layer's crowding. A real layer has disordered chains, domains and pinholes, and may rebuild the face, as thiolates do on Cu, Ag and Au by binding adatoms. The search started from the stated form of the head, with acidic protons free to move, so another form may be lower. No barrier to forming the layer, or to its falling apart, was calculated. The energies leave out the entropy that a gas loses on binding, and any solvent, so they don't by themselves say which density forms. ", "face": {"name": "bare monoclinic HfO₂(-111)", "made": "The slab was cut from the bulk crystal, with 3 trilayers, of which the lowest is held. Its back is bare and relaxed. It keeps the lattice constants of r²SCAN+rVV10, and was relaxed again in each layer's own cell."}, "molecule": {"formula": "C₁₂H₂₇O₃P", "smiles": "OP(=O)(O)CCCCCCCCCCCC", "R": "dodecyl"}, "equation": "R–PO(OH)₂ → RPO₃H* + H*", "notation": "* marks what is on the face, and a negative energy is downhill from the clean face and the gas. The H* is on one of the face's anions. A tilt is from the face's normal, and the thickness runs from the clean face's highest atom to each molecule's highest, both other than H, and is averaged over the cell's molecules. The change of work function is that of the vacuum level over the face, against that under the slab. It leaves out band bending.", "layers": [{"molecules_per_nm²": 4.58, "area_per_molecule_Å²": 21.8, "molecules_in_the_cell": 2, "k_points": "3×3", "energy_of_the_equation_per_molecule_eV": {"rev-vdW-DF2": -3.51, "r²SCAN+rVV10": -3.83, "optB88-vdW": -4.05, "BEEF-vdW": -2.58}, "energy_per_area_in_rev-vdW-DF2_eV_per_nm²": -16.1, "change_of_work_function_eV": {"rev-vdW-DF2": -1.31, "r²SCAN+rVV10": -1.26, "optB88-vdW": -1.31, "BEEF-vdW": -1.2}, "tilt_of_each_tail_degrees": [39, 35], "thickness_Å": 14.8, "gauche_bonds_within_the_cell's_tails": 0, "each_molecule's_bonds_to_the_face_Å": ["O–Hf 2.14", "O–Hf 2.16, O–Hf 2.17"], "packings_relaxed_with_the_potential": 479, "DFT's_other_packings_above_it_eV_per_molecule": [0.04], "doubts": ["Some of these results are doubtful; see the notes after them."], "notes_on_the_results": {"doubts": ["A proton has passed between the cell's heads, which hold 0 and 2 acidic H, so the equation gives only their average form."]}}, {"molecules_per_nm²": 2.29, "area_per_molecule_Å²": 43.7, "molecules_in_the_cell": 1, "k_points": "3×3", "energy_of_the_equation_per_molecule_eV": {"rev-vdW-DF2": -4.39, "r²SCAN+rVV10": -4.83, "optB88-vdW": -4.86, "BEEF-vdW": -3.69}, "energy_per_area_in_rev-vdW-DF2_eV_per_nm²": -10.1, "change_of_work_function_eV": {"rev-vdW-DF2": -1.31, "r²SCAN+rVV10": -1.27, "optB88-vdW": -1.3, "BEEF-vdW": -1.2}, "tilt_of_each_tail_degrees": [66], "thickness_Å": 8.4, "gauche_bonds_within_the_cell's_tails": 0, "each_molecule's_bonds_to_the_face_Å": ["O–Hf 2.10, O–Hf 2.12, O–Hf 2.29"], "packings_relaxed_with_the_potential": 240, "DFT's_other_packings_above_it_eV_per_molecule": [0.08, 0.09], "notes_on_the_results": {"doubts": ["Protons moved as it relaxed. In each cell the molecules have given 2 to the face, where by the equation they give 1. The values are of the relaxed structure."]}}], "between_the_densities": {"molecules_per_nm²_with_the_lowest_energy_per_molecule": {"rev-vdW-DF2": 2.29, "r²SCAN+rVV10": 2.29, "optB88-vdW": 2.29, "BEEF-vdW": 2.29}, "one_density_is_within_0.05_eV_of_the_lowest_in_every_method": true, "energy_of_each_added_molecule_eV": {"from 2.29 to 4.58 per nm²": {"rev-vdW-DF2": -2.6, "r²SCAN+rVV10": -2.8, "optB88-vdW": -3.2, "BEEF-vdW": -1.5}}, "note": "An added molecule's energy is a small difference between two layers, which magnifies their errors several times."}, "structure_of_one_layer": {"molecules_per_nm²": 4.58, "cell_Å": [[6.265, 3.678, 0.0], [-5.605, 3.678, 0.0], [0.0, 0.0, 48.0]], "atoms_Å": ["O -3.95 3.17 1.00 held", "O 4.99 4.09 1.45 held", "O -1.22 4.18 1.55 held", "Hf -2.43 2.31 1.90 held", "O 2.56 4.31 1.95 held", "Hf 3.79 2.56 2.16 held", "Hf 0.65 3.77 2.45 held", "O 1.77 1.99 2.14 held", "Hf -5.03 3.99 2.42 held", "O 0.22 5.78 2.94 held", "O -0.57 2.21 3.15 held", "O -3.36 3.06 3.49 held", "O 3.73 2.89 4.13", "O 1.03 3.85 4.51", "O 0.23 0.26 4.74", "Hf -0.12 5.71 5.07", "O -1.39 4.09 5.24", "Hf -0.29 2.25 5.27", "Hf -3.34 3.48 5.49", "O -2.23 1.67 5.53", "Hf 2.79 3.78 5.76", "O 1.78 1.82 6.01", "O 1.64 5.60 6.30", "O 4.48 2.90 6.64", "O -0.28 2.59 7.31", "O -3.02 3.59 7.67", "O 2.40 3.63 7.87", "Hf 1.41 1.70 8.10", "O -5.40 3.77 8.49", "Hf 1.95 5.63 8.49", "Hf 4.49 3.26 8.69", "O -0.03 5.04 8.62", "Hf -1.25 3.43 8.94", "O -2.29 1.55 9.09", "O -2.48 5.34 9.43", "O 0.49 2.55 9.76", "O -0.34 2.58 13.04", "P -1.72 2.97 12.42", "O -1.64 3.60 11.04", "O -2.58 1.66 12.37", "C -2.46 4.17 13.52", "C -2.62 3.83 15.00", "C -3.40 4.96 15.65", "C -3.51 4.94 17.17", "C -4.26 6.17 17.67", "C -4.37 6.31 19.18", "C -5.12 7.58 19.59", "C -5.24 7.78 21.10", "C -6.00 9.05 21.47", "C -6.13 9.28 22.98", "C -6.88 10.56 23.33", "C -7.02 10.80 24.83", "H 0.11 1.78 12.50", "H -1.88 5.09 13.40", "H -3.44 4.37 13.06", "H -1.63 3.71 15.48", "H -3.14 2.86 15.13", "H -4.42 4.99 15.22", "H -2.94 5.92 15.35", "H -2.49 4.91 17.62", "H -4.01 4.02 17.51", "H -5.28 6.17 17.23", "H -3.77 7.08 17.26", "H -3.35 6.32 19.63", "H -4.87 5.42 19.61", "H -6.13 7.55 19.15", "H -4.62 8.46 19.14", "H -4.22 7.81 21.54", "H -5.73 6.90 21.55", "H -7.01 9.02 21.02", "H -5.49 9.92 21.01", "H -5.12 9.30 23.43", "H -6.63 8.41 23.44", "H -6.37 11.42 22.86", "H -7.88 10.52 22.86", "H -7.57 11.73 25.04", "H -6.04 10.87 25.32", "H -7.57 9.97 25.32", "O -1.32 -0.65 10.78", "P 0.06 -0.67 11.47", "O 1.09 -1.52 10.64", "O 0.64 0.76 11.65", "C -0.05 -1.38 13.14", "C -0.84 -0.49 14.10", "C -0.80 -0.82 15.59", "C -1.51 0.30 16.36", "C -1.53 0.23 17.89", "C -2.26 1.44 18.47", "C -2.33 1.52 20.00", "C -3.07 2.77 20.49", "C -3.16 2.92 22.01", "C -3.90 4.18 22.44", "C -4.01 4.35 23.96", "C -4.76 5.62 24.37", "H 0.48 1.89 10.52", "H -0.43 -2.41 13.07", "H 0.99 -1.49 13.49", "H -1.90 -0.42 13.77", "H -0.46 0.54 14.01", "H 0.26 -0.90 15.93", "H -1.26 -1.80 15.81", "H -2.56 0.36 16.00", "H -1.05 1.26 16.07", "H -0.50 0.19 18.28", "H -2.02 -0.70 18.23", "H -3.30 1.47 18.07", "H -1.78 2.36 18.09", "H -1.30 1.52 20.42", "H -2.81 0.62 20.41", "H -4.09 2.77 20.07", "H -2.58 3.67 20.06", "H -2.13 2.93 22.44", "H -3.65 2.03 22.44", "H -4.92 4.17 22.01", "H -3.41 5.07 22.01", "H -4.50 3.47 24.40", "H -2.99 4.36 24.40", "H -4.82 5.72 25.47", "H -5.79 5.62 23.98", "H -4.26 6.52 23.99", "H -2.50 5.35 10.41", "H -3.28 1.70 11.62"]}, "run_times": ["rev-vdW-DF2 relaxation of a molecule in VASP, with the learned potential PET-MAD-S choosing the steps, 4 runs (43 atoms): 391 to 605 s each on 32 vCPUs (AMD EPYC, Intel Xeon).", "single points of a molecule in VASP, in rev-vdW-DF2, optB88-vdW, BEEF-vdW (43 atoms): 412 s on 32 vCPUs (AMD EPYC).", "single points of a molecule in VASP, in r²SCAN+rVV10 (43 atoms): 683 s on 32 vCPUs (AMD EPYC).", "search over packings with the learned potential PET-MAD-S and D3, 10 runs (62 to 122 atoms): 637 to 1,702 s each on 32 vCPUs (AMD EPYC, Intel Xeon).", "rev-vdW-DF2 relaxation in VASP, with the learned potential PET-MAD-S choosing the steps, 5 runs (79 to 122 atoms): 549 to 2,193 s each on 32 vCPUs (AMD EPYC, Intel Xeon).", "rev-vdW-DF2 relaxation in VASP, with the learned potential PET-MAD-S choosing the steps, 3 runs (36 atoms): 859 to 1,447 s each on 16 vCPUs (AMD EPYC).", "single points in VASP, in rev-vdW-DF2, optB88-vdW, BEEF-vdW, 2 runs (79 to 122 atoms): 455 to 727 s each on 32 vCPUs (AMD EPYC).", "single points in VASP, in r²SCAN+rVV10, 3 runs (36 to 122 atoms): 629 to 2,185 s each on 32 vCPUs (AMD EPYC).", "single points in VASP, in rev-vdW-DF2, with spin, 2 runs (79 to 122 atoms): 678 to 1,034 s each on 32 vCPUs (AMD EPYC).", "single points in VASP, in rev-vdW-DF2, optB88-vdW, BEEF-vdW (36 atoms): 883 s on 16 vCPUs (Intel Xeon).", "search over packings with the learned potential PET-MAD-S and D3, 10 runs (49 to 79 atoms): 281 to 707 s each on 16 vCPUs (AMD EPYC)."]}